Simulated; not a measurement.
{"formula": "ScZrPt2Sn2", "space_group": "R3m", "property": "Bader charges", "method": {"name": "r²SCAN, with Bader's analysis of the density", "program": "our DFT code", "known_error": "In our tests on over 100 crystals, our DFT code's and VASP's mean charges of an element differed by 0.01 e in the median, and by about 0.3 e at most, in perchlorates, where our DFT code's match a calculation with all the electrons."}, "notes": ["Sites are numbered by element in the order of the structure's list, and are given only where an element's atoms differ by 0.05 e or more.", "A Bader charge is not an oxidation state: in a salt it's usually smaller, and in an alloy it also counts how the atoms share the space.", "Our own script averages the atoms' charges, and gives any maximum of the density on a bond between two like atoms of a non-metal or metalloid to those atoms.", "Electrons between the atoms, as in an electride, count as an atom's unless the density has a maximum there.", "The values leave out spin–orbit coupling."], "structure": {"cell": {"a": 4.506, "c": 22.175}, "sites": [["Sc", "3a", 0, 0, 0], ["Zr", "3a", 0, 0, 0.4973], ["Pt", "3a", 0, 0, 0.1248], ["Pt", "3a", 0, 0, 0.6222], ["Sn", "3a", 0, 0, 0.2492], ["Sn", "3a", 0, 0, 0.7474]], "relaxed_in": "r²SCAN", "starting_structure": "a guess, made by putting other elements into another crystal's structure, and relaxing or resizing it with learned potentials"}, "values": {"mean_charges_e": {"Sc": 1.67, "Zr": 1.78, "Pt": -1.87, "Sn": 0.14}, "charges_of_unlike_sites_e": {"Pt1": -1.9, "Pt2": -1.84, "Sn1": 0.21, "Sn2": 0.07}, "mean_basin_volumes_Å3": {"Sc": 11.4, "Zr": 14.8, "Pt": 27.8, "Sn": 24.1}}, "ground_state": {"method": "r²SCAN", "program": "our DFT code", "energy_above_hull_meV_per_atom": 9, "magnetic_order": "none"}, "run_times": {"this_property": ["Our DFT code, r²SCAN single point with Bader charges (6 atoms, 864 k-points): 27 s on 4 vCPUs (AMD EPYC)."]}}